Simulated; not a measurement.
{"material": "amorphous Si₅₆Ta₂₉Sc₁₅ oxide", "family": "silicate, aluminate and oxynitride glasses", "design": {"Al": 0, "Mg": 0, "Sr": 0, "La": 0, "Y": 0, "Sc": 15, "Ta": 29, "Ti": 0, "nitrogen": 0}, "nominal_atomic_percent": {"Si": 18.24, "Ta": 9.45, "Sc": 4.89, "O": 67.43}, "method": "One small cell of this glass, which a learned potential quenched from the melt. r²SCAN in the DFT code relaxed the atoms without spin, in a cell whose volume the potential had set, and HSE06 was run on the result. A gap lies between a cell's highest filled and lowest empty levels at Γ, so tail and defect states count. The formation energy is from the elements' crystals and O₂ and N₂ molecules, with no correction. The quench is many orders of magnitude faster than any real melt's, and the glass has no hydrogen or pores, so a deposited film may be denser or lighter. This composition may crystallise or unmix when it is really melted.", "check_against_measurements": "None of these values has been checked against measurements.", "atoms_in_the_cell": {"O": 56, "Sc": 4, "Si": 15, "Ta": 8}, "shows_crystalline_order": false, "formation_energy_ev_per_atom": -3.019, "r2scan_gap_ev": 3.887, "hse06_gap_ev": 5.013, "relaxation": {"converged": true, "steps": 7, "energy_change_ev": -0.181, "largest_force_left_ev_per_angstrom": 0.045}, "structure_from_the_learned_potential": {"cubic_cell_side_angstrom": 10.793, "positions_angstrom": {"O": [[4.549, 4.182, 6.781], [7.126, 7.622, 4.655], [3.923, 9.636, 0.966], [4.944, 2.115, 5.224], [8.92, 5.868, 8.552], [10.432, 7.966, 7.336], [0.275, 2.154, 3.235], [7.843, 8.278, 8.498], [6.973, 3.296, 6.496], [8.46, 1.109, 6.839], [4.417, 8.353, 3.247], [3.854, 1.343, 1.61], [4.95, 6.379, 10.273], [8.988, 2.693, 4.876], [10.474, 8.502, 1.768], [2.455, 4.738, 10.46], [0.674, 2.642, 10.732], [2.025, 9.029, 2.86], [4.107, 0.589, 9.841], [3.276, 0.397, 4.137], [0.646, 6.957, 3.722], [0.052, 9.437, 4.284], [6.484, 6.42, 7.103], [9.477, 6.172, 5.376], [0.649, 0.277, 6.096], [4.398, 6.566, 5.103], [10.526, 10.532, 10.782], [0.458, 4.531, 4.162], [2.179, 2.879, 8.539], [5.554, 10.207, 7.902], [8.159, 3.641, 2.509], [8.123, 0.511, 9.657], [2.974, 7.271, 1.134], [6.117, 5.086, 3.578], [9.051, 3.232, 9.688], [6.085, 7.086, 1.793], [2.303, 8.698, 6.494], [8.251, 9.582, 0.858], [9.47, 3.65, 7.196], [9.747, 7.932, 10.206], [3.416, 6.509, 8.122], [6.127, 0.363, 0.738], [2.708, 3.189, 3.535], [6.192, 4.593, 0.991], [7.561, 6.531, 10.562], [1.665, 7.542, 9.427], [1.241, 6.015, 6.181], [0.011, 1.28, 8.474], [0.338, 4.672, 9.021], [8.69, 1.42, 1.085], [5.202, 1.975, 7.892], [1.445, 2.704, 5.736], [8.293, 9.393, 6.227], [5.781, 2.625, 2.773], [8.662, 0.426, 3.614], [3.069, 0.522, 7.418]], "Sc": [[7.523, 10.211, 7.867], [1.987, 9.965, 4.995], [8.314, 7.381, 6.443], [9.495, 10.618, 5.377]], "Si": [[1.212, 3.138, 4.18], [3.391, 8.577, 2.043], [8.51, 7.192, 9.461], [0.176, 5.927, 4.908], [9.792, 9.146, 0.471], [6.569, 3.994, 2.466], [8.452, 2.669, 6.401], [1.439, 3.692, 9.719], [0.498, 8.425, 3.125], [6.204, 6.148, 0.503], [9.572, 4.377, 8.635], [5.433, 2.836, 6.559], [4.496, 0.306, 0.576], [4.499, 0.556, 8.264], [7.682, 0.242, 0.438]], "Ta": [[1.493, 1.57, 7.253], [9.164, 2.096, 3.075], [3.047, 6.493, 10.193], [4.093, 1.919, 3.457], [9.998, 1.537, 10.143], [4.752, 6.026, 6.834], [5.764, 6.997, 3.707], [1.352, 7.457, 7.458]]}}, "structure_relaxed_by_dft": {"cubic_cell_side_angstrom": 10.793, "positions_angstrom": {"O": [[4.575, 4.191, 6.807], [7.09, 7.637, 4.611], [3.96, 9.625, 0.94], [4.878, 2.164, 5.232], [8.915, 5.847, 8.549], [10.446, 8.035, 7.288], [0.294, 2.134, 3.283], [7.843, 8.255, 8.463], [6.993, 3.283, 6.453], [8.502, 1.101, 6.799], [4.416, 8.378, 3.25], [3.85, 1.317, 1.638], [4.943, 6.35, 10.272], [9.036, 2.743, 4.866], [10.471, 8.491, 1.761], [2.433, 4.731, 10.481], [0.658, 2.615, 10.734], [2.026, 9.038, 2.824], [4.125, 0.619, 9.85], [3.251, 0.414, 4.165], [0.67, 6.974, 3.726], [0.069, 9.452, 4.264], [6.456, 6.433, 7.108], [9.475, 6.228, 5.361], [0.668, 0.27, 6.121], [4.385, 6.575, 5.132], [10.51, 10.486, 10.724], [0.433, 4.541, 4.179], [2.138, 2.877, 8.556], [5.57, 10.2, 7.937], [8.129, 3.616, 2.53], [8.14, 0.494, 9.661], [2.989, 7.271, 1.132], [6.107, 5.083, 3.587], [9.049, 3.175, 9.643], [6.075, 7.071, 1.801], [2.32, 8.691, 6.483], [8.248, 9.57, 0.858], [9.485, 3.66, 7.18], [9.719, 7.894, 10.208], [3.432, 6.519, 8.16], [6.153, 0.374, 0.738], [2.693, 3.229, 3.507], [6.196, 4.578, 1.008], [7.539, 6.51, 10.557], [1.644, 7.525, 9.436], [1.216, 6.044, 6.205], [0.048, 1.279, 8.462], [0.311, 4.666, 9.053], [8.746, 1.394, 1.106], [5.259, 1.973, 7.893], [1.489, 2.727, 5.744], [8.27, 9.394, 6.193], [5.756, 2.607, 2.791], [8.637, 0.476, 3.648], [3.107, 0.546, 7.43]], "Sc": [[7.54, 10.212, 7.869], [1.984, 9.947, 4.996], [8.266, 7.388, 6.403], [9.504, 10.588, 5.369]], "Si": [[1.21, 3.161, 4.192], [3.403, 8.581, 2.033], [8.485, 7.167, 9.449], [0.177, 5.962, 4.919], [9.775, 9.121, 0.46], [6.542, 3.972, 2.484], [8.479, 2.667, 6.379], [1.412, 3.69, 9.745], [0.513, 8.432, 3.1], [6.183, 6.127, 0.511], [9.56, 4.354, 8.637], [5.448, 2.848, 6.554], [4.524, 0.311, 0.589], [4.542, 0.575, 8.284], [7.714, 0.248, 0.446]], "Ta": [[1.535, 1.57, 7.238], [9.172, 2.113, 3.084], [3.035, 6.487, 10.185], [4.052, 1.932, 3.474], [9.995, 1.505, 10.107], [4.737, 6.03, 6.853], [5.717, 6.974, 3.703], [1.334, 7.484, 7.464]]}}, "run_times": ["a learned potential's quench at 7 K/ps in LAMMPS, 4 melts to a run, 4 runs (396 to 402 atoms): 3,865 to 4,631 s each on 4 vCPUs (AMD EPYC).", "a learned potential's quench of 6 small cells in LAMMPS (83 atoms): 273 s on 4 vCPUs (AMD EPYC).", "r²SCAN relaxation, 6 runs (83 atoms): 52 to 81 s each on 16 vCPUs (AMD EPYC).", "r²SCAN single point, 6 runs (83 atoms): 6 to 9 s each on 16 vCPUs (AMD EPYC).", "HSE06 single point, 6 runs (83 atoms): 16 to 29 s each on 16 vCPUs (AMD EPYC)."]}